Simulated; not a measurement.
{"formula": "La4Pt9Al24", "space_group": "P-1", "property": "Bader charges", "method": {"name": "r²SCAN, with Bader's analysis of an all-electron density by linearised augmented plane waves (LAPW), on the structure that was relaxed by PAW", "program": "The DFT code, after a first analysis in the DFT code", "known_error": "LAPW is used since a first analysis by PAW showed a very flat density between the atoms. There a small change of the density can create, remove or multiply the electrons outside the atoms, and the DFT code warns that even a small error or strain can change an atom's charge by over 1 e. We give no figure for LAPW's own error, and these values are for one functional, one volume and one k-mesh, and for its default basis. A larger basis can still change or remove a faint maximum."}, "notes": ["Sites are numbered by element in the order of the structure's list, and are given only where an element's atoms differ by 0.05 e or more.", "A Bader charge is not an oxidation state: in a salt it's usually smaller, and in an alloy it also counts how the atoms share the space.", "Our own script averages the atoms' charges, and gives any maximum of the density on a bond between two like atoms of a non-metal or metalloid to those atoms.", "Electrons between the atoms, as in an electride, count as an atom's unless the density has a maximum there.", "The values leave out spin–orbit coupling."], "values": {"mean_charges_e": {"La": 1.29, "Pt": -4.49, "Al": 1.56}, "charges_of_unlike_sites_e": {"Pt1": -4.53, "Pt2": -4.48, "Pt3": -4.51, "Pt4": -4.47, "Pt5": -4.46, "Al1": 1.93, "Al2": 1.36, "Al3": 1.67, "Al4": 1.29, "Al5": 1.93, "Al6": 1.86, "Al7": 1.36, "Al8": 1.67, "Al9": 1.29, "Al10": 1.46, "Al11": 1.65, "Al12": 1.28}, "mean_basin_volumes_Å3": {"La": 21.1, "Pt": 38.0, "Al": 8.9}, "electrons_outside_the_atoms_per_formula_unit": 2.29}, "structure": {"cell": {"a": 7.576, "b": 7.577, "c": 13.345, "alpha": 79.09, "beta": 84.57, "gamma": 60.16}, "sites": [["La", "2i", 0.0015, 0.7317, 0.8077], ["La", "2i", 0.3324, 0.0626, 0.8076], ["Pt", "1a", 0, 0, 0], ["Pt", "2i", 0.0056, 0.1159, 0.6357], ["Pt", "2i", 0.3293, 0.3292, 0.0001], ["Pt", "2i", 0.3279, 0.4545, 0.6353], ["Pt", "2i", 0.3328, 0.2064, 0.3643], ["Al", "2i", -0.0003, 0.8146, 0.5574], ["Al", "2i", 0.0031, 0.649, 0.0527], ["Al", "2i", 0.0086, 0.5538, 0.3369], ["Al", "2i", 0.1347, 0.8035, 0.1855], ["Al", "2i", 0.3336, 0.1472, 0.5574], ["Al", "2i", 0.3326, 0.52, 0.4411], ["Al", "2i", 0.3336, 0.9792, 0.0526], ["Al", "2i", 0.3341, 0.8782, 0.3369], ["Al", "2i", 0.3361, 0.4022, 0.1841], ["Al", "2i", 0.3353, 0.6785, 0.9587], ["Al", "2i", 0.3427, 0.7698, 0.6618], ["Al", "2i", 0.4631, 0.3974, 0.8159]], "relaxed_in": "r²SCAN", "starting_structure": "a guess, made by putting other elements into another crystal's structure, and relaxing or resizing it with learned potentials"}, "ground_state": {"method": "r²SCAN", "program": "dft", "energy_above_hull_meV_per_atom": 0, "magnetic_order": "none"}, "notes_on_the_results": {"notes": ["The density has maxima away from the nuclei, whose 2.29 electrons per formula unit belong to no atom.", "Those maxima are faint: on the way to a nearby nucleus the density falls by at most 0.36%. The charges of a formula unit's atoms add up to the electrons outside the atoms, and so depend on them too.", "Without the faint maxima, the charge of one of Al's sites would be about 0.38 e lower, by a rough estimate that shares each maximum equally among its nearest atoms.", "No other run in this record confirms LAPW's figures."]}, "run_times": {"this_property": ["r²SCAN single point with Bader charges (37 atoms, 168 k-points): 97 s on 16 vCPUs (AMD EPYC).", "r²SCAN all-electron LAPW single point with Bader charges (37 atoms, 168 k-points): 8.6 min on 16 vCPUs (Intel Xeon).", "Together these used 2.7 vCPU-hours."]}}